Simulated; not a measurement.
{"formula": "ZrMn2Al10", "space_group": "Cmcm", "property": "magnetic ground state among collinear orders", "method": {"name": "r²SCAN", "program": "dft", "known_error": "On metals of V to Ni other than oxides and halides in our tests, it told rightly whether a magnet has a net moment or is an antiferromagnet in 82 of 96, made strong magnets' net moments 14% too large on average, and gave moments to 13 of 22 that have no magnetic order. Its competing phases and elements may have used any of our builds. Put on one zero, their energies agreed within 0.13 meV per atom in nine of ten, but about one magnetic run in fifty ended in another state."}, "notes": ["The moments are spins alone, and a site's is that within a sphere whose radius is about 0.4 of its atom's shortest bond.", "A label such as Al1 counts that element's sites, in the structure's order.", "Plain r²SCAN's moments in the antiferromagnetic metals that we tested were about right where the measured ones are large, but 1 to 2 μB too high where those are about 2 μB or less. Plain r²SCAN also gives moments, small or large, to many metals that have no magnetic order."], "caution": "Some of these results are doubtful; see the notes after them.", "values": {"magnetic_order": "antiferromagnetic", "kind_of_order_is_decided_in_this_method": true, "net_moment_μB_per_formula_unit": 0.0, "site_moments_μB": {"Mn": [2.13, -2.13], "Al1": [0.04, -0.04]}, "list_of_orders": [{"order": "the ground state's order (spins opposed in all of the Mn–Mn pairs at 4.42 Å and all at 4.45 Å)", "energy_meV_per_magnetic_atom": -7.4}, {"order": "spins opposed in all of the Mn–Mn pairs at 4.42 Å and half at 4.45 Å", "energy_meV_per_magnetic_atom": -6.9}, {"order": "spins opposed in all of the Mn–Mn pairs at 4.42 Å and none at 4.45 Å", "energy_meV_per_magnetic_atom": -2.6}, {"order": "parallel spins (1.6 μB on Mn)", "energy_meV_per_magnetic_atom": 0}]}, "structure": {"cell": {"a": 8.891, "b": 10.13, "c": 8.925}, "sites": [["Zr", "4c", 0, 0.1364, 0.25], ["Mn", "8d", 0.25, 0.25, 0], ["Al", "8e", 0.2286, 0, 0], ["Al", "8f", 0, 0.1457, 0.5955], ["Al", "8f", 0, 0.3721, 0.0406], ["Al", "8g", 0.1545, 0.6308, 0.25], ["Al", "8g", 0.2241, 0.3632, 0.25]], "relaxed_in": "r²SCAN", "starting_structure": "a guess, made by putting other elements into a known structure and scaling its cell"}, "ground_state": {"method": "r²SCAN", "program": "dft", "energy_above_hull_meV_per_atom": 55}, "notes_on_the_results": {"notes": ["By their coarse meshes of k-points, the list's energies can be several meV off.", "Spins are opposed in all of the Mn–Mn pairs at 4.45 Å and in all at 4.46 Å. The spins form alternating (101) layers, 3.1 Å apart.", "This is the lowest state found from 20 collinear starts. The list's distances and energies, per Mn, are from rougher runs with fewer k-points, on the structure relaxed from parallel spins. With the two compared states relaxed and with the full k-points, this state lies 14.2 meV per Mn below parallel spins. The list leaves out further states, from +3.7 up."]}}